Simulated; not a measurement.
{"property": "nucleation of a metal on a surface: a small cluster, flat against heaped", "metal": "Pt", "atoms": 6, "substrate": "monolayer WS₂", "series": ["Pt clusters on monolayer WS₂, by the number of atoms", "Clusters of 6 atoms on monolayer WS₂, by the metal", "Clusters of 6 Pt atoms, by the substrate"], "slab": "It's one free-standing layer. Its cell has 48 atoms.", "method": "Plane-wave PAW DFT, with a dipole correction, a 2×2 k-mesh and 0.03 eV of Gaussian smearing, from which the energies are extrapolated to none. r²SCAN+rVV10 (cutoff 570 eV) chose the structures. PBEsol (420 eV) and rev-vdW-DF2 (420 eV) relaxed those again wherever they give a value, with no wider search. Each of these has its own lattice constant. HSE06+D3(BJ) (420 eV) gives single points on r²SCAN+rVV10's structures. In the DFT code each final energy had a search for lower electronic states with collinear spins, which doesn't try every magnetic order. There is no spin–orbit, zero-point or thermal term, and no vibrations were calculated. The free atom is in each method's lowest state, which needn't be the real atom's.", "search": "The learned potentials PET-MAD-S v1.6.0 and PET-OMat-S v1.0.0 (with D3) and a third one relaxed 550 random, grown and altered starts, and any that split or came within 4.3 Å of its periodic image was dropped. r²SCAN+rVV10 at 450 eV on a 1×1 k-mesh shifted off Γ began to relax 21 of their low structures, and went on with 5, of which 3 had the full settings. A potential also chose some of the relaxations' steps, but every structure here ends on DFT's own forces (at most 0.06 eV/Å, or 0.08 in the other relaxed methods).", "definitions": "A cluster is heaped if an atom sits on top of others, or stands over 1.2 Å above one and clearly further from the slab, so an upright one counts. Any other is called flat, and can be tilted, puckered or even three-dimensional. Either may be a saddle. One under which a bond of the slab has parted counts apart, as reacted. Reactions, alloying and defects weren't searched for. But for their difference, the energies are of the lower of flat and heaped, and a positive binding is a gain.", "known_errors": "This method missed our own marks against measurements. In r²SCAN+rVV10, dimers' binding on metals had a median error of 47% (0.09 eV; always guessing the measured median gives 34%), too strong in 6 of 14, with the right sign in 10 of 11 changes over 0.1 eV. Lone atoms' binding, nearly all on metals, had a median error of 26% (0.53 eV; always guessing the measured median gives 15%), too strong in 21 of 26, with the right sign in 48 of 62 changes over 0.1 eV. Whether the flat cluster of six is the lower gave the observed wetting in 50 of 59 pairs, and wrongly said 'wets' in 9 and 'does not wet' in 0, while guessing that metals alone are wetted gets 50. No nitride, silica or passivated face was among these. A search of twice the effort from another seed, on 25 random pairs of this sort, ended over 0.1 eV lower for 8 of 129 structures and as much higher for 1 (by at most 1.2 eV, or 11% of that one's binding against free atoms). It found 6 forms that the first hadn't, and missed 3. With a denser mesh (and a metal one layer thicker) or a wider sheet, the binding per atom of 12 clusters of four against free atoms moved by at most 0.09 eV (2%). Heaped less flat moved by at most 0.11 eV (10% of its mean size), but for one case whose new search missed the lowest heap, by 2.0 eV.", "doubts": ["Some of these results are doubtful; see the notes after them."], "energies_eV": {"heaped less flat, for the whole cluster (positive if flat is lower)": {"r²SCAN+rVV10": -1.5, "PBEsol": -1.28, "rev-vdW-DF2": -1.36, "HSE06+D3(BJ)": -1.2}, "binding per atom, against lone adatoms": {"r²SCAN+rVV10": 1.33, "PBEsol": 1.1, "rev-vdW-DF2": 1.24, "HSE06+D3(BJ)": 1.06}, "binding of the last atom, against a lone adatom": {"r²SCAN+rVV10": 1.99, "PBEsol": 1.71, "rev-vdW-DF2": 1.84}, "energy per atom over the bulk metal": {"r²SCAN+rVV10": 2.0, "PBEsol": 1.99, "rev-vdW-DF2": 1.87}, "binding per atom, against free atoms": {"r²SCAN+rVV10": 4.11, "PBEsol": 4.43, "rev-vdW-DF2": 4.04, "HSE06+D3(BJ)": 3.78}, "binding against two clusters, of 4 and 2 atoms": {"r²SCAN+rVV10": 2.79, "PBEsol": 2.63, "rev-vdW-DF2": 2.66, "HSE06+D3(BJ)": 2.16}, "binding against two clusters, of 3 and 3 atoms": {"r²SCAN+rVV10": 3.16, "PBEsol": 3.25, "rev-vdW-DF2": 2.91}}, "agreement_on_the_sign": {"heaped less flat, for the whole cluster (positive if flat is lower)": "all 4 methods agree", "binding per atom, against lone adatoms": "all 4 methods agree"}, "structures_in_r²SCAN+rVV10": {"surface_cell_ang": [[12.68, 0.0], [6.34, 10.98]], "flat": {"shape": "planar", "raised_atoms": 0, "distances_between_neighbours_ang": [2.54, 2.54, 2.55, 2.55, 2.57, 2.57, 2.71, 2.71, 2.75], "each_atom's_nearest_in_the_slab_ang": ["S 2.23", "S 2.26", "S 2.21", "S 2.21", "S 2.24", "S 2.24"], "heights_over_the_clean_slab's_highest_atom_but_H_ang": [2.15, 2.24, 2.17, 2.16, 2.08, 2.16], "largest_move_of_a_slab_atom_but_H_ang": 0.06, "bader_charge_e": -0.07, "atoms'_Hirshfeld_moments_muB": [0.5, 0.4, 0.0, 0.0, 0.0, 0.5], "moment_of_the_cell_muB": 2.0, "highest_filled_and_lowest_empty_level_on_the_mesh_from_the_vacuum_eV": [-5.23, -4.97], "binding_within_the_cluster_lifted_off_and_frozen_eV": 19.02, "binding_of_that_frozen_cluster_to_the_slab_eV": 4.15, "distance_to_its_periodic_image_ang": 7.5, "atoms_from_its_middle_ang": ["Pt -0.01 2.96 -0.01", "Pt 1.35 0.78 0.08", "Pt -1.36 0.80 0.01", "Pt 0.01 -1.58 0.00", "Pt -2.54 -1.46 -0.08", "Pt 2.55 -1.49 0.00"], "nearest_slab_atoms_ang": ["S -0.15 -1.97 -2.16", "S -1.78 0.85 -2.16", "S -0.13 3.59 -2.15", "S 3.05 -1.91 -2.14", "S -3.32 -1.92 -2.13", "S 1.49 0.86 -2.18"]}, "heaped": {"shape": "three-dimensional", "raised_atoms": 2, "distances_between_neighbours_ang": [2.5, 2.5, 2.51, 2.54, 2.56, 2.57, 2.57, 2.7, 2.8, 2.84, 3.06], "each_atom's_nearest_in_the_slab_ang": ["S 2.17", "S 2.17", "S 4.58", "S 2.25", "S 2.23", "S 4.61"], "heights_over_the_clean_slab's_highest_atom_but_H_ang": [2.11, 2.09, 4.28, 2.19, 2.18, 4.32], "largest_move_of_a_slab_atom_but_H_ang": 0.07, "bader_charge_e": -0.05, "atoms'_Hirshfeld_moments_muB": [0.4, 0.1, 0.5, 0.4, 0.2, 0.3], "moment_of_the_cell_muB": 2.0, "highest_filled_and_lowest_empty_level_on_the_mesh_from_the_vacuum_eV": [-5.03, -4.57], "binding_within_the_cluster_lifted_off_and_frozen_eV": 18.93, "binding_of_that_frozen_cluster_to_the_slab_eV": 5.75, "distance_to_its_periodic_image_ang": 9.0, "atoms_from_its_middle_ang": ["Pt -1.39 -0.01 -0.75", "Pt 1.45 0.13 -0.77", "Pt 0.56 0.91 1.42", "Pt 0.17 2.32 -0.67", "Pt 0.02 -2.16 -0.69", "Pt -0.81 -1.19 1.46"], "nearest_slab_atoms_ang": ["S -1.52 0.12 -2.91", "S 1.74 0.08 -2.92", "S 0.14 -2.64 -2.86", "S 0.11 2.86 -2.85"]}}, "states_in_HSE06+D3(BJ)": {"flat": {"moment_of_the_cell_muB": 2.0, "highest_filled_and_lowest_empty_level_on_the_mesh_from_the_vacuum_eV": [-5.39, -4.6]}, "heaped": {"moment_of_the_cell_muB": 2.0, "highest_filled_and_lowest_empty_level_on_the_mesh_from_the_vacuum_eV": [-5.15, -4.19]}, "clean slab": {"band_edges_from_the_vacuum_on_a_3x3_mesh_through_Gamma_eV": [-6.12, -3.79]}, "D3's_part_of_heaped_less_flat_which_can_jump_with_coordination_eV": 0.67}, "lone_adatom": {"binding_against_the_free_atom_eV": {"r²SCAN+rVV10": 2.79, "PBEsol": 3.33, "rev-vdW-DF2": 2.79, "HSE06+D3(BJ)": 2.72}, "in_r²SCAN+rVV10": {"each_atom's_nearest_in_the_slab_ang": ["S 2.28, S 2.28, S 2.28"], "heights_over_the_clean_slab's_highest_atom_but_H_ang": [1.21], "largest_move_of_a_slab_atom_but_H_ang": 0.16, "bader_charge_e": 0.05, "atoms'_Hirshfeld_moments_muB": [0.0], "moment_of_the_cell_muB": 0.0, "highest_filled_and_lowest_empty_level_on_the_mesh_from_the_vacuum_eV": [-5.6, -3.89]}}, "free_atom's_unpaired_electrons": {"r²SCAN+rVV10": 2.0, "PBEsol": 2.0, "rev-vdW-DF2": 2.0, "HSE06+D3(BJ)": 2.0}, "bulk_metal_cohesive_energy_eV": {"r²SCAN+rVV10": 6.11, "PBEsol": 6.41, "rev-vdW-DF2": 5.9}, "clean_slab_in_r²SCAN+rVV10": {"band_edges_from_the_vacuum_on_a_3x3_mesh_through_Gamma_eV": [-5.95, -3.98]}, "other_runs": "Those of the lone adatom, the clean slab and the other references are in this pair's record of two atoms, and each smaller cluster's in its own.", "notes_on_the_results": {"doubts": ["The program questioned the state or energy of the flat cluster in HSE06+D3(BJ) (unconfirmed_state), the heaped cluster in PBEsol (unconfirmed_state), the heaped cluster in HSE06+D3(BJ) (unconfirmed_state), the free atom in PBEsol (fractionally_occupied_shell) and the free atom in rev-vdW-DF2 (fractionally_occupied_shell)."]}, "run_times": ["relaxations with a learned potential, and not DFT, 5 runs (54 atoms): 1 to 35 s each on one shared H100.", "search for a cluster's structures on the learned potential PET-MAD-S v1.6.0 (54 atoms): 254 s on 8 vCPUs (AMD EPYC).", "search for a cluster's structures on the learned potential PET-OMat-S v1.0.0 (54 atoms): 242 s on 8 vCPUs (AMD EPYC).", "r²SCAN+rVV10 points of a first look at a cluster, in the DFT code, 9 runs (54 atoms): 56 to 313 s each on 8 vCPUs (AMD EPYC, AMD EPYC 9755, Intel Xeon).", "r²SCAN+rVV10 points of a first look at a cluster (first steps chosen on PET-OMat-S v1.0.0, corrected to them), in the DFT code, 6 runs (54 atoms): 75 to 189 s each on 8 vCPUs (AMD EPYC, Intel Xeon).", "r²SCAN+rVV10 points of a first look at a cluster (first steps chosen on PET-MAD-S v1.6.0, corrected to them), in the DFT code, 6 runs (54 atoms): 79 to 316 s each on 8 vCPUs (AMD EPYC, AMD EPYC 9755, Intel Xeon).", "r²SCAN+rVV10 points that relax a cluster (first steps chosen on PET-MAD-S v1.6.0, corrected to them), in the DFT code, 2 runs (54 atoms): 188 to 209 s each on 8 vCPUs (AMD EPYC, Intel Xeon).", "r²SCAN+rVV10 points that relax a cluster, in the DFT code, 2 runs (54 atoms): 201 to 332 s each on 8 vCPUs (AMD EPYC).", "r²SCAN+rVV10 points that relax a cluster (first steps chosen on PET-OMat-S v1.0.0, corrected to them), in the DFT code (54 atoms): 392 s on 8 vCPUs (AMD EPYC).", "r²SCAN+rVV10 points that relax a cluster, with the search for lower states (first steps chosen on PET-MAD-S v1.6.0, corrected to them), in the DFT code, 2 runs (54 atoms): 338 to 662 s each on 16 vCPUs (AMD EPYC).", "r²SCAN+rVV10 points that relax a cluster, with the search for lower states, in the DFT code (54 atoms): 672 s on 16 vCPUs (Intel Xeon).", "PBEsol points that relax a cluster, with the search for lower states (first steps chosen on PET-MAD-S v1.6.0, corrected to them), in the DFT code, 2 runs (54 atoms): 271 to 281 s each on 16 vCPUs (AMD EPYC, AMD EPYC 9755).", "rev-vdW-DF2 points that relax a cluster, with the search for lower states (first steps chosen on PET-MAD-S v1.6.0, corrected to them), in the DFT code, 2 runs (54 atoms): 282 to 311 s each on 16 vCPUs (AMD EPYC, Intel Xeon 6975P-C).", "HSE06+D3(BJ) single point of a cluster on its slab, with the search for lower states, in the DFT code, 2 runs (54 atoms): 2,029 to 5,714 s each on 32 vCPUs (AMD EPYC, AMD EPYC 9755).", "r²SCAN+rVV10 single points of a cluster lifted off its slab, with the search for lower states, in the DFT code, 2 runs (6 atoms): 413 to 494 s each on 8 vCPUs (AMD EPYC 9755, Intel Xeon)."]}